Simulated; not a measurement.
{"formula": "NH4LuCl4", "space_group": "C2/c", "property": "effective masses", "method": {"name": "r²SCAN+rVV10 without spin–orbit coupling or phonons, as the bare bands' conductivity masses, averaged over each edge's carriers at 300 K", "program": "The DFT code and BoltzTraP2 26.3.1"}, "notes": ["A carrier's mass is the harmonic mean over directions.", "The distance to the next band is the least at one k-point, among the states within 0.1 eV of the edge.", "Coordinates of k are in the reciprocal axes of the conventional cell.", "The remaining notes are on the crystal's structure and ground state.", "The gap in r²SCAN+rVV10 is typically 20 to 30% too narrow, by our tests."], "caution": "Some of these results are doubtful; see the notes after them.", "values": {"electron_mass_mₑ": 5.8, "electron_masses_by_direction_mₑ": {"along b": 3.6, "at 3° from [10−1]": 5.7, "at 21° from [101]": 15}, "electron_density_of_states_mass_mₑ": 7.1, "effective_density_of_conduction_states_at_300_K_per_cm3": 4.7e+20, "conduction_bottom_at": "zone-boundary point k = (0, 1, 0)", "distance_to_the_next_conduction_band_eV": 0.01, "hole_mass_mₑ": 3.7, "hole_masses_by_direction_mₑ": {"at 2° from [10−1]": 1.8, "along b": 5.4, "at 21° from the normal to the ab plane": 14}, "hole_density_of_states_mass_mₑ": 5.0, "effective_density_of_valence_states_at_300_K_per_cm3": 2.8e+20, "valence_top_at": "zone-boundary point k = (0, 1, 0)", "distance_to_the_next_valence_band_eV": 0.03}, "structure": {"cell": {"a": 9.305, "b": 14.012, "c": 6.564, "beta": 123.58}, "sites": [["N", "4e", 0, 0.1332, 0.25], ["H", "8f", 0.0486, 0.1767, 0.4011], ["H", "8f", 0.098, 0.0924, 0.2701], ["Lu", "4e", 0, 0.5861, 0.25], ["Cl", "8f", 0.1634, 0.2909, 0.6864], ["Cl", "8f", 0.2026, 0.4571, 0.2128]], "relaxed_in": "r²SCAN+rVV10", "starting_structure": "a guess, made by putting other elements into another crystal's structure, and relaxing or resizing it with learned potentials"}, "ground_state": {"method": "r²SCAN+rVV10", "program": "dft", "energy_above_hull_meV_per_atom": 5, "magnetic_order": "none"}, "notes_on_the_results": {"on_the_method": {"known_error": "We have no test on bands as narrow as its electrons' and holes', whose masses depend strongly on the functional, and whose real carriers often hop as small polarons."}}, "run_times": {"this_property": ["r²SCAN+rVV10 single point with band energies, 6 runs (20 atoms, 36 k-points): from 9 s (bands at 54 k-points) to 22 s (bands at 320 k-points) on 16 vCPUs, summing to 87 s.", "r²SCAN+rVV10 single point with band energies (20 atoms, 36 k-points, bands at 1 k-point): 8 s on 4 vCPUs (AMD EPYC).", "BoltzTraP2, band interpolation and Boltzmann transport (20 atoms, 7 bands, 520 irreducible k-points): 28 s on 4 vCPUs (Intel Xeon).", "Together these used 26 vCPU-minutes."]}}